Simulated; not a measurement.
{"title": "Sc (adatom) + In (top layer) → Sc (top layer) + In (adatom), on InN(10-10)", "sort": "incorporation of an adatom", "process": "epitaxy on InN from the vapour, or its doping, pretreatment or contamination", "equation": "Sc (adatom) + In (top layer) → Sc (top layer) + In (adatom)", "surface": "InN(10-10): the unreconstructed m-plane. It is clean.", "series": [{"series": "incorporation of an adatom, as the dopant changes (its sublattice: cation sites; crystal: InN; face: (10-10); cover: none)", "what_changes": "the dopant", "here": "Sc"}, {"series": "incorporation of an adatom, as the crystal changes (dopant: Sc; its sublattice: cation sites; face: (10-10); cover: none)", "what_changes": "the crystal", "here": "InN"}, {"series": "incorporation of an adatom, as the face changes (dopant: Sc; its sublattice: cation sites; crystal: InN; cover: none)", "what_changes": "the face", "here": "(10-10)"}], "method": {"slab": "The slab has 6 atomic layers, and was built at the bulk's r²SCAN+rVV10 lattice constants. Its lowest two layers are held, as is the underside's ending of H. The top's reconstruction and cover were chosen, and weren't tested against others. For this record DFT relaxed all but the 48 held atoms of the slab's 113 (In₄₈ScN₄₈H₁₆), in a periodic cell of 14.15 by 11.41 Å at 90° (1.61 nm²) that is 22.5 Å high.", "dft": "Plane-wave PAW DFT in our DFT code, with a cutoff of 510 eV (around which the plane waves fade out), a 2×2 mesh of k-points shifted from Γ by 0.5 and 0.5 of a step, Gaussian smearing of 0.02 eV and a dipole correction. Structures were converged on r²SCAN+rVV10's own forces, to 0.03 eV/Å unless a doubt says otherwise, by our optimiser, in which a learned potential only chooses the next point. Each energy is then a single point with a search for lower electronic states, magnetic ones included. The values in HSE06-D3(BJ), rev-vdW-DF2 and RPBE are such single points on r²SCAN+rVV10's structures, and not those methods' own minima or saddles. RPBE has no dispersion term, so can put a state that dispersion binds, as it does a large adsorbed molecule, far too high.", "search": "Where a state's sites or forms were searched, that was done with the potential PET-MAD (PET-MAD-S 1.6, learned from r²SCAN without spin), with D3(BJ) added. DFT relaxed the lowest few, and its lowest is given, passing over any that were seen to have split or swapped atoms. A lower form may exist.", "warnings": "The optimiser's points go through the program's interface for dynamics, which can warn of a trajectory's energy whenever the search jumps to an unrelated structure. A real change of electronic state at a given structure shows against its single point, and is then listed as a doubt."}, "known_errors": ["This sort of energy hasn't been checked against measurements.", "On our structures, mostly of non-metals, VASP's single points repeated 133 of r²SCAN+rVV10's barriers to 0.008 eV on average (1% of their mean size), and 159 reaction energies to 0.012 eV (1%). A finer k-mesh moved such values by under 0.01 eV on average (under 1%), and by 0.17 eV at most.", "Energies are electronic ones, extrapolated to no smearing, with no zero-point, thermal or entropy terms and no spin–orbit coupling. They hold for this slab and coverage, and the slab's size wasn't varied for this case."], "values": [{"quantity": "incorporation energy", "definition": "The change in energy as an adatom of Sc and one In atom of the top layer swap roles, which is negative where that is favoured. Each adatom is in the lowest place that was found near the site, other than those in which it enters the lattice, which can be lower. No path between the two was calculated.", "eV": {"r²SCAN+rVV10": -1.7, "HSE06-D3(BJ)": -1.83, "rev-vdW-DF2": -1.71, "RPBE": -1.77}, "agreement": "The slab's 3 methods with dispersion agree on the sign, and span 0.13 eV, or 8% of r²SCAN+rVV10's value. RPBE, without dispersion, has the same sign as r²SCAN+rVV10."}], "notes": ["HSE06-D3(BJ)'s values are less sure, since the program warned of the state “Sc as an adatom” and the state “Sc in the top layer, and the In atom that it displaced as an adatom nearby” (gap may close)."], "states": {"about": "All of these are r²SCAN+rVV10's, unless a key names another method. An atom's number is its place in the cell, and a bonded neighbour is any atom within about 1.3 times the sum of the covalent radii, which at a saddle can be a mere contact. Atoms' moments are Hirshfeld's. A slab's gap and edges are those of the whole thin slab at its k-points, surface states and underside included, so they aren't the material's own. Those points omit Γ, so they can overstate even the slab's gap, and serve only to compare states. The dipole is the whole cell's, and is positive where its positive end is on top.", "each": [{"state": "Sc as an adatom", "formula": "In₄₈ScN₄₈H₁₆", "forms_relaxed_by_dft": 2, "bonded_neighbours_Å": {"Sc113": "N6 1.92, N5 2.05", "In2": "N23 2.17, N22 2.20, N6 2.44"}, "bader_charges_e": {"Sc113": 1.55, "In2": 0.81}, "moments_muB": {"cell": 0.93}, "gap_eV": {"r²SCAN+rVV10": 0.04, "HSE06-D3(BJ)": 0.13}, "band_edges_from_the_vacuum_eV": {"HSE06-D3(BJ)": {"highest_filled": -3.37, "lowest_empty": -3.24}}, "dipole_e_Å": 1.2, "positions_Å": "In2 5.24 2.71 15.02; N5 2.01 4.96 15.01; N6 5.13 5.15 14.93; N22 3.60 2.13 13.69; N23 6.99 2.17 13.87; Sc113 3.70 4.85 16.18"}, {"state": "Sc in the top layer, and the In atom that it displaced as an adatom nearby", "formula": "In₄₈ScN₄₈H₁₆", "forms_relaxed_by_dft": 7, "bonded_neighbours_Å": {"In113": "N16 2.40, N13 2.41", "Sc2": "N6 1.93, N23 2.08, N22 2.09"}, "bader_charges_e": {"In113": 0.61, "Sc2": 1.86}, "moments_muB": {"cell": 0.97}, "gap_eV": {"r²SCAN+rVV10": 0.06, "HSE06-D3(BJ)": 0.15}, "band_edges_from_the_vacuum_eV": {"HSE06-D3(BJ)": {"highest_filled": -3.75, "lowest_empty": -3.59}}, "dipole_e_Å": 0.88, "positions_Å": "Sc2 5.31 2.80 14.77; N6 5.30 4.72 14.67; N13 1.63 -0.69 14.90; N16 -1.62 -0.68 14.92; N22 3.56 2.14 13.82; N23 7.04 2.15 13.81; In113 0.00 -0.30 16.65"}]}, "run_times": ["relaxations with the learned potential PET-MAD and D3(BJ), 2 runs (113 atoms): 174 to 200 s each on 8 vCPUs (AMD EPYC).", "r²SCAN+rVV10 relaxation in our DFT code, with the learned potential PET-MAD choosing the steps, 9 runs (113 atoms): 329 to 909 s each on 16 vCPUs (AMD EPYC, Intel Xeon).", "r²SCAN+rVV10 single point in our DFT code, with a search for lower electronic states, 9 runs (113 atoms): 230 to 513 s each on 16 vCPUs (AMD EPYC, Intel Xeon).", "rev-vdW-DF2 single point in our DFT code, with a search for lower electronic states, 2 runs (113 atoms): 157 to 229 s each on 16 vCPUs (AMD EPYC).", "RPBE single point in our DFT code, with a search for lower electronic states, 2 runs (113 atoms): 163 to 465 s each on 16 vCPUs (AMD EPYC, Intel Xeon).", "HSE06-D3(BJ) single point in our DFT code, with a search for lower electronic states, 2 runs (113 atoms): 23 to 24 s each on one H200."]}